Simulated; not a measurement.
{"series": "Clusters of 4 atoms on bare WC(0001), ending in W", "what_changes": "the metal", "about": "These values are gathered from the members' own records, and the series may have further members that aren't given here. A pair of members is compared in the methods that have both. The methods disagree on it if two put it in opposite orders, each by more than any stated margin, and it's otherwise too close to tell if one is within that margin. Signs are counted likewise. A percentage is null where the mean size is within the margin. Agreement between methods doesn't show that they're right.", "quantities": [{"quantity": "heaped less flat, for the whole cluster (positive if flat is lower), in eV", "methods_and_checks": ["Slab DFT in our DFT code, on the lowest flat and heaped clusters that a search with learned potentials and DFT found. Each semilocal method relaxed those, and any hybrid's or VASP's values are single points. A positive binding is a gain. One that breaks or much stretches a bond of the slab counts as reacted, and is used only where no other was found, or where most clusters react. A cluster is heaped if an atom sits on top of others, or stands over 1.2 Å above one and clearly further from the slab, so an upright one counts. Any other is called flat, and can be tilted, puckered or even three-dimensional. Either may be a saddle. This method missed our own marks against measurements. In r²SCAN+rVV10, dimers' binding on metals had a median error of 47% (0.09 eV; always guessing the measured median gives 34%), too strong in 6 of 14, with the right sign in 10 of 11 changes over 0.1 eV. Lone atoms' binding, nearly all on metals, had a median error of 26% (0.53 eV; always guessing the measured median gives 15%), too strong in 21 of 26, with the right sign in 48 of 62 changes over 0.1 eV. Whether the flat cluster of six is the lower gave the observed wetting in 50 of 59 pairs, and wrongly said 'wets' in 9 and 'does not wet' in 0, while guessing that metals alone are wetted gets 50. No nitride, silica or passivated face was among these. The search can miss a form's lowest cluster, and the slab, its mesh or a sheet's cell can be too small. A search of twice the effort from another seed, on 25 random pairs whose surface mostly stays intact, ended over 0.1 eV lower for 8 of 129 structures and as much higher for 1 (by at most 1.2 eV, or 11% of that one's binding against free atoms). It found 6 forms that the first hadn't, and missed 3. With a denser mesh (and a metal one layer thicker) or a wider sheet, the binding per atom of 12 clusters of four against free atoms moved by at most 0.09 eV (2%). Heaped less flat moved by at most 0.11 eV (10% of its mean size), but for one case whose new search missed the lowest heap, by 2.0 eV."], "members": [{"member": "Ag", "note": "Its own record lists doubts.", "r²SCAN+rVV10": 0.62, "RPBE": 0.28, "PBEsol": 0.67}, {"member": "Al", "note": "In PBEsol and RPBE a structure is from another search. Its own record lists doubts.", "r²SCAN+rVV10": 1.69, "RPBE": 1.33, "PBEsol": 1.66}, {"member": "Au", "note": "Its own record lists doubts.", "r²SCAN+rVV10": 0.64, "RPBE": 0.27, "PBEsol": 0.71}, {"member": "Bi", "note": "Its own record lists doubts.", "r²SCAN+rVV10": 2.77, "RPBE": 2.48, "PBEsol": 2.63}, {"member": "Co", "r²SCAN+rVV10": 1.24, "RPBE": 0.99}, {"member": "Cu", "r²SCAN+rVV10": 1.02, "RPBE": 0.69, "PBEsol": 1.02}, {"member": "Fe", "r²SCAN+rVV10": 1.76, "RPBE": 1.24}, {"member": "In", "note": "Its own record lists doubts.", "r²SCAN+rVV10": 1.37, "RPBE": 1.05, "PBEsol": 1.16}, {"member": "Ir", "note": "Its own record lists doubts.", "r²SCAN+rVV10": 3.03, "RPBE": 2.81, "PBEsol": 3.0}, {"member": "Mg", "note": "Its own record lists doubts.", "r²SCAN+rVV10": 1.15, "RPBE": 0.87, "PBEsol": 1.13}, {"member": "Mn", "r²SCAN+rVV10": 1.16, "RPBE": 0.92, "PBEsol": 1.17}, {"member": "Mo", "r²SCAN+rVV10": 1.72, "RPBE": 1.52, "PBEsol": 1.69}, {"member": "Nb", "note": "Its own record lists doubts.", "r²SCAN+rVV10": 0.89, "RPBE": 0.6, "PBEsol": 0.86}, {"member": "Ni", "r²SCAN+rVV10": 1.59, "RPBE": 1.45}, {"member": "Pd", "note": "Its own record lists doubts.", "r²SCAN+rVV10": 2.09, "RPBE": 1.76, "PBEsol": 2.0}, {"member": "Pt", "note": "Its own record lists doubts.", "r²SCAN+rVV10": 1.8, "RPBE": 1.48, "PBEsol": 1.64}, {"member": "Re", "r²SCAN+rVV10": 1.77, "RPBE": 1.51, "PBEsol": 1.71}, {"member": "Rh", "note": "Its own record lists doubts.", "r²SCAN+rVV10": 3.11, "RPBE": 2.84, "PBEsol": 3.01}, {"member": "Ru", "note": "Its own record lists doubts.", "r²SCAN+rVV10": 2.34, "RPBE": 2.25, "PBEsol": 2.67}, {"member": "Sn", "note": "Its own record lists doubts.", "r²SCAN+rVV10": 1.63, "RPBE": 1.28, "PBEsol": 1.58}, {"member": "Ta", "r²SCAN+rVV10": 1.2, "RPBE": 0.87, "PBEsol": 1.1}, {"member": "Ti", "note": "Its own record lists doubts.", "r²SCAN+rVV10": 2.14, "RPBE": 2.13, "PBEsol": 2.6}, {"member": "W", "note": "Its own record lists doubts.", "r²SCAN+rVV10": 1.69, "RPBE": 1.46, "PBEsol": 1.65}], "agreement": {"margin": 0.05, "RPBE against r²SCAN+rVV10": {"on_each_member's_sign": {"agree": 23, "disagree": 0}, "on_each_pair's_order": {"agree": 226, "disagree": 4, "too_close_to_tell": 23}, "mean_difference": -0.276, "mean_absolute_difference_as_percent_of_the_mean_size": 16.5, "mean_absolute_difference_in_changes_between_members_as_percent_of_their_mean_size": 14.4}, "PBEsol against r²SCAN+rVV10": {"on_each_member's_sign": {"agree": 20, "disagree": 0}, "on_each_pair's_order": {"agree": 171, "disagree": 0, "too_close_to_tell": 19}, "mean_difference": -0.0085, "mean_absolute_difference_as_percent_of_the_mean_size": 5.9, "mean_absolute_difference_in_changes_between_members_as_percent_of_their_mean_size": 18.0}}}, {"quantity": "binding per atom, against lone adatoms, in eV", "methods_and_checks": ["Slab DFT in our DFT code, on the lowest flat and heaped clusters that a search with learned potentials and DFT found. Each semilocal method relaxed those, and any hybrid's or VASP's values are single points. A positive binding is a gain. One that breaks or much stretches a bond of the slab counts as reacted, and is used only where no other was found, or where most clusters react. A cluster is heaped if an atom sits on top of others, or stands over 1.2 Å above one and clearly further from the slab, so an upright one counts. Any other is called flat, and can be tilted, puckered or even three-dimensional. Either may be a saddle. This method missed our own marks against measurements. In r²SCAN+rVV10, dimers' binding on metals had a median error of 47% (0.09 eV; always guessing the measured median gives 34%), too strong in 6 of 14, with the right sign in 10 of 11 changes over 0.1 eV. Lone atoms' binding, nearly all on metals, had a median error of 26% (0.53 eV; always guessing the measured median gives 15%), too strong in 21 of 26, with the right sign in 48 of 62 changes over 0.1 eV. Whether the flat cluster of six is the lower gave the observed wetting in 50 of 59 pairs, and wrongly said 'wets' in 9 and 'does not wet' in 0, while guessing that metals alone are wetted gets 50. No nitride, silica or passivated face was among these. The search can miss a form's lowest cluster, and the slab, its mesh or a sheet's cell can be too small. A search of twice the effort from another seed, on 25 random pairs whose surface mostly stays intact, ended over 0.1 eV lower for 8 of 129 structures and as much higher for 1 (by at most 1.2 eV, or 11% of that one's binding against free atoms). It found 6 forms that the first hadn't, and missed 3. With a denser mesh (and a metal one layer thicker) or a wider sheet, the binding per atom of 12 clusters of four against free atoms moved by at most 0.09 eV (2%). Heaped less flat moved by at most 0.11 eV (10% of its mean size), but for one case whose new search missed the lowest heap, by 2.0 eV."], "members": [{"member": "Ag", "note": "Its own record lists doubts.", "r²SCAN+rVV10": 0.02, "RPBE": -0.03, "PBEsol": 0.1}, {"member": "Al", "note": "In PBEsol and RPBE a structure is from another search. Its own record lists doubts.", "r²SCAN+rVV10": 0.86, "RPBE": 0.81, "PBEsol": 0.9}, {"member": "Au", "note": "Its own record lists doubts.", "r²SCAN+rVV10": 0.02, "RPBE": -0.05, "PBEsol": 0.09}, {"member": "Bi", "note": "Its own record lists doubts.", "r²SCAN+rVV10": 0.07, "RPBE": 0.05, "PBEsol": 0.11}, {"member": "Co", "r²SCAN+rVV10": 0.08, "RPBE": 0.07}, {"member": "Cu", "r²SCAN+rVV10": 0.17, "RPBE": 0.14, "PBEsol": 0.22}, {"member": "Fe", "r²SCAN+rVV10": 0.19, "RPBE": 0.2}, {"member": "In", "note": "Its own record lists doubts.", "r²SCAN+rVV10": 0.39, "RPBE": 0.27, "PBEsol": 0.43}, {"member": "Ir", "note": "Its own record lists doubts.", "r²SCAN+rVV10": 0.26, "RPBE": 0.17, "PBEsol": 0.25}, {"member": "Mg", "note": "Its own record lists doubts.", "r²SCAN+rVV10": 0.18, "RPBE": 0.25, "PBEsol": 0.24}, {"member": "Mn", "r²SCAN+rVV10": 0.28, "RPBE": 0.31, "PBEsol": 0.33}, {"member": "Mo", "r²SCAN+rVV10": 0.47, "RPBE": 0.44, "PBEsol": 0.54}, {"member": "Nb", "note": "Its own record lists doubts.", "r²SCAN+rVV10": 0.37, "RPBE": 0.45, "PBEsol": 0.56}, {"member": "Ni", "r²SCAN+rVV10": 0.19, "RPBE": 0.12}, {"member": "Pd", "note": "Its own record lists doubts.", "r²SCAN+rVV10": 0.11, "RPBE": 0.02, "PBEsol": 0.12}, {"member": "Pt", "note": "Its own record lists doubts.", "r²SCAN+rVV10": 0.11, "RPBE": 0.02, "PBEsol": 0.12}, {"member": "Re", "r²SCAN+rVV10": 0.4, "RPBE": 0.28, "PBEsol": 0.41}, {"member": "Rh", "note": "Its own record lists doubts.", "r²SCAN+rVV10": 0.25, "RPBE": 0.17, "PBEsol": 0.23}, {"member": "Ru", "note": "Its own record lists doubts.", "r²SCAN+rVV10": 0.24, "RPBE": 0.14, "PBEsol": 0.24}, {"member": "Sb", "note": "Its own record lists doubts.", "r²SCAN+rVV10": 0.06, "RPBE": 0.05, "PBEsol": 0.1}, {"member": "Sn", "note": "Its own record lists doubts.", "r²SCAN+rVV10": 0.46, "RPBE": 0.39, "PBEsol": 0.47}, {"member": "Ta", "r²SCAN+rVV10": 0.66, "RPBE": 0.72, "PBEsol": 0.8}, {"member": "Ti", "note": "Its own record lists doubts.", "r²SCAN+rVV10": 0.06, "RPBE": 0.34, "PBEsol": 0.48}, {"member": "W", "note": "Its own record lists doubts.", "r²SCAN+rVV10": 0.71, "RPBE": 0.65, "PBEsol": 0.74}], "agreement": {"margin": 0.04, "RPBE against r²SCAN+rVV10": {"on_each_member's_sign": {"agree": 20, "disagree": 0, "too_close_to_tell": 4}, "on_each_pair's_order": {"agree": 213, "disagree": 17, "too_close_to_tell": 46}, "mean_difference": -0.0262, "mean_absolute_difference_as_percent_of_the_mean_size": 25.6, "mean_absolute_difference_in_changes_between_members_as_percent_of_their_mean_size": 35.1}, "PBEsol against r²SCAN+rVV10": {"on_each_member's_sign": {"agree": 19, "disagree": 0, "too_close_to_tell": 2}, "on_each_pair's_order": {"agree": 159, "disagree": 12, "too_close_to_tell": 39}, "mean_difference": 0.0633, "mean_absolute_difference_as_percent_of_the_mean_size": 22.6, "mean_absolute_difference_in_changes_between_members_as_percent_of_their_mean_size": 31.2}}}, {"quantity": "energy per atom over the bulk metal, in eV", "methods_and_checks": ["Slab DFT in our DFT code, on the lowest flat and heaped clusters that a search with learned potentials and DFT found. Each semilocal method relaxed those, and any hybrid's or VASP's values are single points. A positive binding is a gain. One that breaks or much stretches a bond of the slab counts as reacted, and is used only where no other was found, or where most clusters react. A cluster is heaped if an atom sits on top of others, or stands over 1.2 Å above one and clearly further from the slab, so an upright one counts. Any other is called flat, and can be tilted, puckered or even three-dimensional. Either may be a saddle. This method missed our own marks against measurements. In r²SCAN+rVV10, dimers' binding on metals had a median error of 47% (0.09 eV; always guessing the measured median gives 34%), too strong in 6 of 14, with the right sign in 10 of 11 changes over 0.1 eV. Lone atoms' binding, nearly all on metals, had a median error of 26% (0.53 eV; always guessing the measured median gives 15%), too strong in 21 of 26, with the right sign in 48 of 62 changes over 0.1 eV. Whether the flat cluster of six is the lower gave the observed wetting in 50 of 59 pairs, and wrongly said 'wets' in 9 and 'does not wet' in 0, while guessing that metals alone are wetted gets 50. No nitride, silica or passivated face was among these. The search can miss a form's lowest cluster, and the slab, its mesh or a sheet's cell can be too small. A search of twice the effort from another seed, on 25 random pairs whose surface mostly stays intact, ended over 0.1 eV lower for 8 of 129 structures and as much higher for 1 (by at most 1.2 eV, or 11% of that one's binding against free atoms). It found 6 forms that the first hadn't, and missed 3. With a denser mesh (and a metal one layer thicker) or a wider sheet, the binding per atom of 12 clusters of four against free atoms moved by at most 0.09 eV (2%). Heaped less flat moved by at most 0.11 eV (10% of its mean size), but for one case whose new search missed the lowest heap, by 2.0 eV."], "members": [{"member": "Ag", "note": "Its own record lists doubts.", "r²SCAN+rVV10": 0.04, "RPBE": -0.14, "PBEsol": -0.03}, {"member": "Al", "note": "In PBEsol and RPBE a structure is from another search. Its own record lists doubts.", "r²SCAN+rVV10": -0.59, "RPBE": -0.43, "PBEsol": -0.52}, {"member": "Au", "note": "Its own record lists doubts.", "r²SCAN+rVV10": -0.35, "RPBE": -0.52, "PBEsol": -0.41}, {"member": "Co", "r²SCAN+rVV10": 0.37, "RPBE": 0.31}, {"member": "Cu", "r²SCAN+rVV10": 0.15, "RPBE": 0.0, "PBEsol": 0.11}, {"member": "Fe", "r²SCAN+rVV10": 0.39, "RPBE": 0.36}, {"member": "Ir", "note": "Its own record lists doubts.", "r²SCAN+rVV10": -0.02, "RPBE": -0.24, "PBEsol": 0.02}, {"member": "Mg", "note": "Its own record lists doubts.", "r²SCAN+rVV10": -0.35, "RPBE": -0.2, "PBEsol": -0.34}, {"member": "Mo", "r²SCAN+rVV10": 0.94, "RPBE": 0.84, "PBEsol": 0.97}, {"member": "Nb", "note": "Its own record lists doubts.", "r²SCAN+rVV10": 0.6, "RPBE": 0.59, "PBEsol": 0.66}, {"member": "Ni", "r²SCAN+rVV10": 0.11, "RPBE": -0.1}, {"member": "Pd", "note": "Its own record lists doubts.", "r²SCAN+rVV10": -0.53, "RPBE": -0.72, "PBEsol": -0.58}, {"member": "Pt", "note": "Its own record lists doubts.", "r²SCAN+rVV10": -0.7, "RPBE": -0.88, "PBEsol": -0.67}, {"member": "Re", "r²SCAN+rVV10": 1.29, "RPBE": 1.15, "PBEsol": 1.3}, {"member": "Rh", "note": "Its own record lists doubts.", "r²SCAN+rVV10": -0.33, "RPBE": -0.52, "PBEsol": -0.29}, {"member": "Ru", "note": "Its own record lists doubts.", "r²SCAN+rVV10": 0.46, "RPBE": 0.29, "PBEsol": 0.5}, {"member": "Ta", "r²SCAN+rVV10": 0.99, "RPBE": 0.92, "PBEsol": 0.98}, {"member": "Ti", "note": "Its own record lists doubts.", "r²SCAN+rVV10": 0.12, "RPBE": 0.2, "PBEsol": 0.18}, {"member": "W", "note": "Its own record lists doubts.", "r²SCAN+rVV10": 1.51, "RPBE": 1.35, "PBEsol": 1.46}], "agreement": {"margin": 0.04, "RPBE against r²SCAN+rVV10": {"on_each_member's_sign": {"agree": 15, "disagree": 1, "too_close_to_tell": 3}, "on_each_pair's_order": {"agree": 157, "disagree": 4, "too_close_to_tell": 10}, "mean_difference": -0.0968, "mean_absolute_difference_as_percent_of_the_mean_size": 26.6, "mean_absolute_difference_in_changes_between_members_as_percent_of_their_mean_size": 17.4}, "PBEsol against r²SCAN+rVV10": {"on_each_member's_sign": {"agree": 14, "disagree": 0, "too_close_to_tell": 2}, "on_each_pair's_order": {"agree": 113, "disagree": 2, "too_close_to_tell": 5}, "mean_difference": 0.00687, "mean_absolute_difference_as_percent_of_the_mean_size": 7.5, "mean_absolute_difference_in_changes_between_members_as_percent_of_their_mean_size": 6.8}}}]}